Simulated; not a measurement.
{"material": "C2/c ZrMo₂O₈(20-1) on R-3m CdCl₂(0001)", "family": "junctions of semiconductors and insulators", "design": {"substrate": "CdCl2", "film": "ZrMo2O8", "fit": 1}, "method": "One abrupt interface between two stoichiometric slabs in vacuum, at 0 K, with the film strained to the substrate. Indices are on the axes of each space group's standard setting. Each crystal was relaxed beforehand in r²SCAN+rVV10 in VASP. The learned potential PET-MAD ranked its faces and endings, and with D3 chose the arrangement, and but for magnetic metals and some other magnets set the film's thinning and inner displacements and each slab's far face, which DFT holds as they are. r²SCAN+rVV10 in our DFT code (PAW, 480 eV, dipole correction) relaxed up to 6 Å on each side of the interface, and the same atoms of each slab alone, for up to three pairs of endings. The values are those of the pair with the highest work of separation less the cost of its two cuts, which is the potential's less what the bare slabs gain in DFT. Band edges are those of the unstrained bulk crystals in HSE06, plus any spin–orbit shift from r²SCAN in VASP, lined up by the atoms' potentials in each slab's middle, and followed to the interface along any field there.", "check_against_measurements": {"summary": "The valence offsets were compared with published measurements on 103 pairs, whatever face was measured, and the conduction offsets on 40, many of them derived from measured gaps. They were 0.91 and 0.93 eV off (root mean square). Half of the valence offsets were within 0.38 eV, but 19 missed by over 1 eV, and the worst by 3.9 eV. Sorted afterwards, those with a face that is said to be made neutral by a partly filled plane, or with a warning of a field, did no better than predicting no change, and those with a gap of over 6 eV were about 1.2 eV off. The work and the dipole are unchecked. About a fifth of the library was added after this comparison: most of its magnets, ordered alloys and semimetals, every crystal of over 24 atoms, and those with Pr, Nd or a noble gas.", "properties": {"valence offset": {"bar": "missed, with a mean error in a change of 0.92 eV, against a bar of 0.35 and 1.76 for predicting no change", "least_change_taken_as_resolved": "0.95 eV"}, "conduction offset": {"bar": "missed, with a mean error in a change of 0.70 eV, against a bar of 0.35 and 1.42 for predicting no change", "least_change_taken_as_resolved": "0.95 eV"}}}, "known_limit": "Our DFT code often warns that a k-mesh, which is shifted off Γ, lacks the crystal's symmetry. For 107 bulk crystals with that warning, the HSE06 gaps were within 0.1 eV of VASP's. Its effect on the slabs is untested.", "warnings": ["Nothing tests how far the two crystals would react in time, or whether this interface could be grown. Other faces, endings or oxygen contents can give very different values."], "caution": "Some of these results are doubtful; see the notes after them.", "substrate": {"formula": "CdCl2", "space_group": "R-3m", "lattice_lengths_A": [3.84, 3.84, 17.376], "face": "(0001)", "cells_in_the_ending": 1, "outer_planes_before_relaxing": "Cl, Cd at 1.4 Å, Cl at 2.9 Å", "on_the_relaxed_bare_face": "each element's outermost atom lies at a depth of 0.0 Å for Cl and 1.4 Å for Cd", "hse06_gap_eV": 4.86, "r2scan_rvv10_gap_without_spin_orbit_coupling_eV": 4.06, "spin_orbit_coupling_included": true, "bare_ionisation_energy_eV": 8.77, "bare_electron_affinity_eV": 3.91}, "film": {"formula": "ZrMo2O8", "space_group": "C2/c", "lattice_lengths_A": [11.479, 7.852, 7.46], "face": "(20-1)", "cells_in_the_ending": 1, "outer_planes_before_relaxing": "O, O₃ at 0.6 Å, Mo at 0.9 Å, Zr at 1.4 Å (the cut goes through a plane of O₂, and leaves it partly filled, with O)", "on_the_relaxed_bare_face": "each element's outermost atom lies at a depth of 0.0 Å for O, 1.5 Å for Mo and 1.9 Å for Zr", "note": "The lattice lengths are the unstrained crystal's, and the bare levels the strained film's.", "hse06_gap_eV": 4.33, "r2scan_rvv10_gap_without_spin_orbit_coupling_eV": 3.3, "spin_orbit_coupling_included": true, "bare_ionisation_energy_eV": 9.51, "bare_electron_affinity_eV": 5.18}, "fit": "1 cell of ZrMo₂O₈(20-1) on 4 of CdCl₂(0001), with [112] along [1-210], in 51.1 Å² and 125 atoms; the film is strained by +1.6% and −2.2% in the plane and +0.1% along its normal", "values": {"valence_offset_eV": -0.64, "conduction_offset_eV": -1.17, "work_of_separation_J_per_m2": 0.18, "shortest_distance_across_A": 2.93, "interface_dipole_eV": 0.1, "alignment": "staggered (type II), with the lower conduction edge in ZrMo₂O₈ and the higher valence edge in CdCl₂"}, "standard_errors": {}, "definitions": {"valence_offset_eV": "The film's valence edge less the substrate's.", "conduction_offset_eV": "The film's conduction edge less the substrate's.", "work_of_separation_J_per_m2": "The energy to part the interface into two relaxed slabs, with the film still strained.", "shortest_distance_across_A": "The shortest distance between an atom of the substrate and one of the film.", "interface_dipole_eV": "How far joining raises the film's levels against the substrate's, from where a common vacuum level puts them."}, "search": ["the learned potential PET-MAD, with D3's dispersion, relaxed 32 placings, and has a work of separation of 0.16 J/m² for this one", "CdCl₂ ends, before relaxing and in one cell of its face, in Cl, Cd at 1.4 Å, Cl at 2.9 Å", "ZrMo₂O₈ ends, before relaxing and in one cell of its face, in O, O₃ at 0.6 Å, Mo at 0.9 Å, Zr at 1.4 Å (the cut goes through a plane of O₂, and leaves it partly filled, with O)"], "other_endings": [], "bonding": "shortest distance across 2.93 Å (O–Cl, the film's atom first); contacts within 1.17 times their covalent radii and 0.7 Å of both atoms' shortest: none", "structure": {"cell_A": [[7.68, 0.0, 0.0], [-3.84, 6.651, 0.0], [0.0, 0.0, 56.0]], "symbols": "Cl Cd Cl Cl Cd Cl Cl Cd Cl Cl Cd Cl Cl Cd Cl Cl Cd Cl Cl Cd Cl Cl Cd Cl Cl Cd Cl Cl Cd Cl Cl Cd Cl Cl Cd Cl Cl Cd Cl Cl Cd Cl Cl Cd Cl Cl Cd Cl O O O O Mo Zr Mo O O O O O O O O Mo Zr Mo O O O O O O O O Mo Zr Mo O O O O O O O O Mo Zr Mo O O O O O O O O Mo Zr Mo O O O O O O O O Mo Zr Mo O O O O O O O O Mo Zr Mo O O O O", "substrate_atoms": 48, "positions_from_the_learned_potential_A": [[1.92, 1.11, 6.94], [1.92, 3.32, 8.38], [-0.0, 2.22, 9.82], [1.92, 3.33, 12.78], [-0.0, 2.22, 14.22], [1.92, 1.11, 15.66], [-0.0, 2.22, 18.57], [1.92, 1.11, 20.01], [1.92, 3.33, 21.45], [2.0, 1.12, 24.39], [-3.82, 6.64, 25.76], [0.05, 2.15, 27.2], [-0.0, 4.43, 6.94], [-0.0, 6.65, 8.38], [-1.92, 5.54, 9.82], [-0.0, 6.65, 12.78], [-1.92, 5.54, 14.22], [-0.0, 4.43, 15.66], [-1.92, 5.54, 18.57], [-0.0, 4.43, 20.01], [-0.0, 6.65, 21.45], [0.05, 4.44, 24.42], [-1.87, 3.32, 25.83], [-1.94, 5.55, 27.23], [5.76, 1.11, 6.94], [5.76, 3.32, 8.38], [3.84, 2.22, 9.82], [5.76, 3.33, 12.78], [3.84, 2.22, 14.22], [5.76, 1.11, 15.66], [3.84, 2.22, 18.57], [5.76, 1.11, 20.01], [5.76, 3.33, 21.45], [5.76, 1.09, 24.39], [3.86, 0.0, 25.88], [3.93, 2.23, 27.3], [3.84, 4.43, 6.94], [3.84, 6.65, 8.38], [1.92, 5.54, 9.82], [3.84, 6.65, 12.78], [1.92, 5.54, 14.22], [3.84, 4.43, 15.66], [1.92, 5.54, 18.57], [3.84, 4.43, 20.01], [3.84, 6.65, 21.45], [3.84, 4.41, 24.39], [1.96, 3.32, 25.88], [1.95, 5.56, 27.31], [3.77, 5.8, 49.06], [-0.09, 1.66, 48.15], [-1.29, 4.12, 48.55], [4.69, 1.42, 48.48], [6.11, 2.53, 47.91], [0.21, 6.39, 47.44], [3.99, 6.03, 47.4], [2.05, 0.03, 47.15], [2.2, 6.49, 46.79], [4.11, 4.46, 46.8], [5.93, 2.58, 46.13], [0.31, 4.6, 46.29], [2.01, 2.74, 45.54], [3.93, 0.71, 45.67], [0.35, 0.48, 45.48], [2.1, 1.09, 45.22], [6.07, 0.98, 44.81], [0.22, 4.33, 44.52], [1.63, 5.68, 44.21], [-0.28, 2.61, 44.01], [-1.15, 5.23, 44.15], [2.0, 1.05, 43.46], [4.74, 1.92, 43.44], [4.07, 4.46, 42.89], [6.98, 0.39, 42.87], [1.24, 3.95, 42.73], [2.68, 5.3, 42.46], [0.68, 2.03, 42.08], [4.52, 1.92, 41.68], [-1.28, 2.55, 41.44], [2.77, 2.35, 41.28], [4.67, 0.29, 41.26], [2.6, 5.09, 40.69], [0.83, 0.43, 40.69], [-1.24, 5.23, 40.11], [0.66, 3.17, 40.11], [4.7, 2.97, 39.94], [-1.1, 3.6, 39.7], [2.74, 3.49, 39.3], [0.75, 0.22, 38.93], [2.19, 1.57, 38.66], [4.12, 5.13, 38.51], [7.04, 1.07, 38.51], [-1.32, 3.59, 37.93], [1.46, 4.47, 37.91], [4.64, 0.36, 37.36], [3.7, 2.94, 37.34], [-2.04, 6.5, 37.19], [3.24, 1.19, 36.92], [-2.6, 4.57, 36.55], [1.25, 4.46, 36.14], [3.13, 5.09, 35.91], [-0.51, 4.89, 35.74], [1.39, 2.84, 35.73], [3.17, 0.98, 35.17], [5.16, 3.07, 35.02], [-0.63, 1.18, 34.94], [-2.63, 5.78, 34.63], [1.43, 5.62, 34.42], [3.31, 6.28, 34.33], [-0.55, 6.11, 33.72], [5.02, 3.01, 33.26], [-1.17, 4.21, 33.03], [4.64, 1.2, 32.97], [3.59, 3.87, 32.97], [3.14, 6.5, 32.52], [2.01, 0.53, 32.53], [0.83, 2.7, 31.35], [0.48, 5.6, 31.64], [5.82, 2.59, 31.32], [-0.34, 3.92, 31.02], [5.64, 0.53, 31.2], [1.4, 0.31, 30.83], [2.67, 0.93, 29.86], [7.32, 0.52, 30.1], [-2.22, 5.24, 30.71], [-0.21, 4.14, 29.36]], "relaxed_positions_A": [[1.92, 1.11, 6.94], [1.92, 3.32, 8.38], [-0.0, 2.22, 9.82], [1.92, 3.33, 12.78], [0.0, 2.22, 14.22], [1.92, 1.11, 15.66], [0.0, 2.22, 18.57], [1.92, 1.11, 20.01], [1.92, 3.33, 21.45], [1.99, 1.13, 24.39], [-3.82, 6.64, 25.75], [0.05, 2.14, 27.21], [-0.0, 4.43, 6.94], [-0.0, 6.65, 8.38], [-1.92, 5.54, 9.82], [0.0, 6.65, 12.78], [-1.92, 5.54, 14.22], [0.0, 4.43, 15.66], [-1.92, 5.54, 18.57], [0.0, 4.43, 20.01], [0.0, 6.65, 21.45], [0.05, 4.44, 24.42], [-1.87, 3.33, 25.82], [-1.94, 5.56, 27.23], [5.76, 1.11, 6.94], [5.76, 3.32, 8.38], [3.84, 2.22, 9.82], [5.76, 3.33, 12.78], [3.84, 2.22, 14.22], [5.76, 1.11, 15.66], [3.84, 2.22, 18.57], [5.76, 1.11, 20.01], [5.76, 3.33, 21.45], [5.76, 1.1, 24.39], [3.86, 0.01, 25.87], [3.92, 2.24, 27.29], [3.84, 4.43, 6.94], [3.84, 6.65, 8.38], [1.92, 5.54, 9.82], [3.84, 6.65, 12.78], [1.92, 5.54, 14.22], [3.84, 4.43, 15.66], [1.92, 5.54, 18.57], [3.84, 4.43, 20.01], [3.84, 6.65, 21.45], [3.85, 4.41, 24.39], [1.96, 3.32, 25.87], [1.95, 5.56, 27.31], [3.77, 5.78, 49.05], [-0.09, 1.65, 48.15], [-1.29, 4.1, 48.55], [4.7, 1.4, 48.47], [6.11, 2.51, 47.91], [0.21, 6.37, 47.43], [3.99, 6.02, 47.4], [2.05, 0.02, 47.14], [2.2, 6.47, 46.79], [4.11, 4.44, 46.79], [5.93, 2.56, 46.13], [0.31, 4.58, 46.29], [2.01, 2.73, 45.53], [3.93, 0.7, 45.66], [0.35, 0.46, 45.47], [2.1, 1.07, 45.22], [6.07, 0.96, 44.81], [0.22, 4.31, 44.52], [1.63, 5.66, 44.2], [-0.27, 2.59, 44.01], [-1.15, 5.22, 44.14], [2.0, 1.03, 43.46], [4.74, 1.91, 43.44], [4.07, 4.44, 42.88], [6.98, 0.38, 42.87], [1.24, 3.93, 42.72], [2.68, 5.28, 42.45], [0.68, 2.01, 42.08], [4.52, 1.9, 41.67], [-1.28, 2.53, 41.44], [2.77, 2.33, 41.27], [4.67, 0.27, 41.26], [2.6, 5.07, 40.69], [0.83, 0.41, 40.69], [-1.24, 5.21, 40.1], [0.66, 3.16, 40.1], [4.7, 2.95, 39.93], [-1.1, 3.59, 39.69], [2.74, 3.48, 39.29], [0.75, 0.21, 38.92], [2.19, 1.55, 38.66], [4.12, 5.11, 38.5], [7.04, 1.05, 38.5], [-1.32, 3.57, 37.93], [1.47, 4.45, 37.91], [4.64, 0.34, 37.35], [3.71, 2.92, 37.33], [-2.03, 6.48, 37.19], [3.24, 1.17, 36.92], [-2.59, 4.55, 36.54], [1.25, 4.44, 36.14], [3.13, 5.07, 35.9], [-0.51, 4.88, 35.74], [1.4, 2.82, 35.73], [3.19, 0.97, 35.16], [5.14, 3.07, 35.01], [-0.66, 1.16, 34.96], [-2.63, 5.78, 34.63], [1.42, 5.6, 34.42], [3.3, 6.27, 34.32], [-0.56, 6.11, 33.72], [5.0, 3.01, 33.25], [-1.18, 4.2, 33.02], [4.62, 1.2, 32.94], [3.59, 3.9, 32.96], [3.1, 6.54, 32.54], [2.0, 0.51, 32.54], [0.84, 2.69, 31.35], [0.48, 5.58, 31.64], [5.82, 2.59, 31.32], [-0.33, 3.92, 31.03], [5.62, 0.54, 31.16], [1.42, 0.32, 30.82], [2.73, 0.94, 29.91], [7.34, 0.52, 30.13], [-2.21, 5.25, 30.7], [-0.21, 4.12, 29.36]], "largest_force_eV_per_A": 0.031}, "notes_on_the_results": {"warnings": ["ZrMo₂O₈'s bare levels, and so the dipole, are those of its partly filled plane, and may be far from a real surface's. So may the line-up, where the crystals hardly bond."]}, "run_times": ["structure search with the learned potential PET-MAD and D3 (125 atoms): 304 s on 16 vCPUs (Intel Xeon).", "r²SCAN+rVV10 potentials and edges of a bulk crystal in our DFT code, 2 runs (3 to 22 atoms): 5 to 9 s each on 16 vCPUs (AMD EPYC).", "HSE06 band edges of a bulk crystal in our DFT code (3 atoms): 5 s on 16 vCPUs (AMD EPYC).", "HSE06 band edges of a bulk crystal in our DFT code (22 atoms): 20 s on 60 vCPUs (AMD EPYC).", "r²SCAN+rVV10 relaxation of a slab in our DFT code, 3 runs (48 to 125 atoms): 39 to 624 s each on 16 vCPUs (AMD EPYC, Intel Xeon).", "r²SCAN+rVV10 single point of a slab in our DFT code, 3 runs (48 to 125 atoms): 21 to 261 s each on 16 vCPUs (AMD EPYC, Intel Xeon)."]}